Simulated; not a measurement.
{"formula": "PuP2S6", "space_group": "P4_2/m", "property": "magnetic ordering temperature, exchange couplings and magnons", "method": {"name": "r²SCAN+rVV10 fit to collinear orders' energies, with a classical Monte Carlo", "program": "The DFT code and UppASD 6.0.2", "known_error": "Our tests had too few crystals with such spins to give its error."}, "notes": ["These values belong to the calculated collinear order, which may well not be the real one, and another order would have others.", "The couplings are from the energies of collinear orders, with the relaxed crystal held. 12 runs were made, in cells of up to 36 atoms. The k-meshes have 18 to 36 points. The order's distortion, which is averaged out of the structure, is left out of these runs too. It lowers the calculated order, so the model can understate that order's stability and its ordering temperature.", "The Curie–Weiss temperature is much rougher than an ordering temperature, and can have the wrong sign where couplings compete.", "With the same couplings, quantum spins S would have mean-field and Curie–Weiss temperatures (S + 1)/S times as large as these classical ones.", "The remaining notes are on the crystal's structure and ground state.", "A partly filled 5f shell has several states in r²SCAN, and a calculation can end in one that is up to 0.1 eV per atom above the lowest, with another gap and another ranking of the magnetic orders.", "r²SCAN puts the filled 5f levels of plutonium too high and the empty ones too low, so the real gap may be much wider than r²SCAN's.", "r²SCAN+rVV10 can choose the wrong magnetic order, or give one to a crystal that really has none."], "caution": "Some of these results are doubtful; see the notes after them.", "values": {"neel_temperature_K": null}, "structure": {"cell": {"a": 6.832, "c": 9.743}, "sites": [["Pu", "2e", 0, 0, 0.25], ["P", "4j", 0.0602, 0.3476, 0], ["S", "4j", 0.1808, 0.8276, 0], ["S", "8k", 0.2186, 0.3177, 0.1725]], "relaxed_in": "r²SCAN+rVV10", "starting_structure": "a guess, made by putting other elements into another crystal's structure, and relaxing or resizing it with learned potentials"}, "ground_state": {"method": "r²SCAN+rVV10", "program": "dft", "energy_above_hull_meV_per_atom": 0, "magnetic_order": "antiferromagnetic"}, "notes_on_the_results": {"notes": ["The fit is too poor for any of the figures below to be given as a value. Such a misfit comes from couplings of more than two spins, from orbitals that are filled differently in different orders, or from longer couplings than could be fitted.", "They are fitted to E = −Σ J e·e over pairs of unit vectors, so a positive J favours parallel spins. There are 4 couplings, out to 8.4 Å, which take in those of longer bonds. Of the couplings, 3 are too small to tell from none, and taken as none. The fit misses the energies by 13 meV per spin, where those energies span 42 meV per spin. The spins are Pu 4.0 μB, by the orders' net moments. Spin–orbit coupling is left out, and the functional describes the f moments of Pu badly, so what follows may be far from the truth.", "The chief couplings in meV, each with the first atom's number of such neighbours: Pu–Pu −3.22 (4 at 6.83 Å).", "All of one atom's couplings add up to: Pu −12.9 meV.", "Cooled in UppASD, the model ends in a spiral or canted state, 13 meV per spin below this order. In that state the Pu–Pu pairs at 6.83 Å that are parallel in this order have a mean cosine of −1.00. The gain is under twice what the fit misses its own energies by, so it doesn't show which state is really lower.", "In a classical Monte Carlo (UppASD) the cooled state orders at 22 K, against 50 K in mean field. That state isn't the collinear order that was calculated. In one direction its order has next to no stiffness, since its layers or chains are hardly coupled or since couplings cancel, and a lone layer or chain of such spins never quite orders. So the Monte Carlo's figure is only an estimate: the temperature at which the order spreads across the finite sample that was simulated, or across one of its layers. Whether and where the real crystal orders would depend on its anisotropy and on quantum fluctuations, which are left out. The Curie–Weiss temperature is −50 K for these classical spins.", "The remaining notes are on the crystal's structure and ground state.", "The ground state's moments on plutonium are the spins alone, without the orbital moments that spin–orbit coupling brings. The real moments on plutonium, and their order, may be quite different, or they may vanish.", "In its magnetic order, a distortion strains the crystal by up to 1.5% and shifts atoms by up to 0.04 Å, which is averaged out in the structure that is given."]}, "run_times": {"this_property": ["r²SCAN+rVV10 single point, 12 runs (spin-polarised): from 34 s (36 atoms, 3×3×3 k-mesh) to 9.0 min (36 atoms, 24 k-points) on 16 vCPUs, summing to 24 min.", "UppASD, classical Heisenberg Monte Carlo temperature scan with the model's ground state (4 spins and 8 couplings per cell, supercells of some thousands of spins): 31 s on 16 vCPUs (AMD EPYC).", "Together these used 6.6 vCPU-hours."]}}